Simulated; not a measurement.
{"property": "nucleation of a metal on a surface: a small cluster", "metal": "Mg", "atoms": 3, "substrate": "W(110), with half a layer of O in threefold hollows (2×1)", "series": ["Mg clusters on W(110), with half a layer of O in threefold hollows (2×1), by the number of atoms", "Clusters of 3 atoms on W(110), with half a layer of O in threefold hollows (2×1), by the metal", "Clusters of 3 Mg atoms, by the substrate"], "slab": "The slab was cut from the bulk crystal, with 4 atomic layers. The lowest 2 are held at the bulk's places. Its cell has 72 atoms.", "method": "Plane-wave PAW DFT, with a dipole correction, a 3×3 k-mesh and 0.15 eV of Gaussian smearing, from which the energies are extrapolated to none. r²SCAN+rVV10 (cutoff 570 eV) chose the structures. RPBE (510 eV) and PBEsol (510 eV) relaxed those again wherever they give a value, with no wider search. All are on r²SCAN+rVV10's lattice. In the DFT code each final energy had a search for lower electronic states with collinear spins, which doesn't try every magnetic order. There is no spin–orbit, zero-point or thermal term, and no vibrations were calculated. The free atom is in each method's lowest state, which needn't be the real atom's.", "search": "The learned potentials PET-MAD-S v1.6.0 and PET-OMat-S v1.0.0 (with D3) and a third one relaxed 530 random, grown and altered starts, and any that split or came within 4.3 Å of its periodic image was dropped. r²SCAN+rVV10 at 450 eV on a 2×2 k-mesh shifted off Γ began to relax 9 of their low structures, and went on with 3, of which 1 had the full settings. A potential also chose some of the relaxations' steps, but every structure here ends on DFT's own forces (at most 0.06 eV/Å, or 0.08 in the other relaxed methods).", "definitions": "On the learned potentials most of this metal's clusters break bonds of this surface, so flat and heaped ones aren't compared. The energies are of the lowest structure that was met by relaxing clusters onto the surface, and include any reaction, so the binding against free atoms is only a lower bound. A positive binding is a gain.", "known_errors": "This method missed our own marks against measurements. In r²SCAN+rVV10, dimers' binding on metals had a median error of 47% (0.09 eV; always guessing the measured median gives 34%), too strong in 6 of 14, with the right sign in 10 of 11 changes over 0.1 eV. Lone atoms' binding, nearly all on metals, had a median error of 26% (0.53 eV; always guessing the measured median gives 15%), too strong in 21 of 26, with the right sign in 48 of 62 changes over 0.1 eV. Whether the flat cluster of six is the lower gave the observed wetting in 50 of 59 pairs, and wrongly said 'wets' in 9 and 'does not wet' in 0, while guessing that metals alone are wetted gets 50. No nitride, silica or passivated face was among these. A search of twice the effort from another seed, on 5 random pairs of this sort, ended over 0.1 eV lower for 3 of 10 structures and as much higher for 1 (by at most 0.6 eV, or 4% of that one's binding against free atoms).", "doubts": ["Some of these results are doubtful; see the notes after them."], "energies_eV": {"binding per atom, against lone adatoms": {"r²SCAN+rVV10": 0.34, "RPBE": 0.44, "PBEsol": 0.31}, "energy per atom over the bulk metal": {"r²SCAN+rVV10": -0.58, "RPBE": -0.4, "PBEsol": -0.44}, "binding per atom, against free atoms": {"r²SCAN+rVV10": 2.4, "RPBE": 1.73, "PBEsol": 2.16}}, "agreement_on_the_sign": {"binding per atom, against lone adatoms": "all 3 methods agree"}, "structures_in_r²SCAN+rVV10": {"surface_cell_ang": [[10.95, 0.0], [-3.65, 10.32]], "lowest": {"shape": "planar", "distances_between_neighbours_ang": [2.8, 2.86, 3.03], "each_atom's_nearest_in_the_slab_ang": ["O 1.96, O 2.09", "O 1.91, O 2.00", "O 1.90, O 1.92, O 2.01"], "heights_over_the_clean_slab's_highest_atom_but_H_ang": [1.25, 1.25, 1.39], "slab_bonds_parted": {"O–W": 3}, "largest_move_of_a_slab_atom_but_H_ang": 4.2, "bader_charge_e": 4.91, "atoms'_Hirshfeld_moments_muB": [0.0, 0.0, 0.0], "moment_of_the_cell_muB": 0.0, "work_function_eV": 3.54, "binding_within_the_cluster_lifted_off_and_frozen_eV": 0.42, "binding_of_that_frozen_cluster_to_the_slab_eV": 6.78, "distance_to_its_periodic_image_ang": 8.1, "atoms_from_its_middle_ang": ["Mg 0.04 1.69 -0.05", "Mg -1.44 -0.94 -0.04", "Mg 1.40 -0.75 0.09"], "nearest_slab_atoms_ang": ["O -0.12 0.01 0.94", "O 2.53 -1.70 -1.14", "O -2.95 -1.70 -1.11", "O 1.73 0.90 -1.01", "W -0.85 2.66 -2.56", "W -2.60 -0.03 -2.49", "W 0.02 0.07 -2.50", "W -1.66 -2.64 -2.44", "W 2.92 0.02 -2.44", "W 0.94 -2.48 -2.44", "W 1.91 2.59 -2.42", "O -3.95 0.91 -1.27"]}}, "lone_adatom": {"binding_against_the_free_atom_eV": {"r²SCAN+rVV10": 2.05, "RPBE": 1.29, "PBEsol": 1.84}, "in_r²SCAN+rVV10": {"each_atom's_nearest_in_the_slab_ang": ["O 1.96, O 2.00"], "heights_over_the_clean_slab's_highest_atom_but_H_ang": [1.15], "largest_move_of_a_slab_atom_but_H_ang": 0.2, "bader_charge_e": 1.47, "atoms'_Hirshfeld_moments_muB": [0.0], "moment_of_the_cell_muB": 0.0, "work_function_eV": 3.98}}, "free_atom's_unpaired_electrons": {"r²SCAN+rVV10": 0.0, "RPBE": 0.0, "PBEsol": 0.0}, "bulk_metal_cohesive_energy_eV": {"r²SCAN+rVV10": 1.82, "RPBE": 1.33, "PBEsol": 1.72}, "clean_slab_in_r²SCAN+rVV10": {"work_function_eV": 5.13}, "other_runs": "Those of the lone adatom, the clean slab and the other references are in this pair's record of two atoms, and each smaller cluster's in its own.", "notes_on_the_results": {"doubts": ["On the learned potentials, bonds of the slab parted under 53% of the clusters of four that were let down on it. Such structures are many, so a lower one may well have been missed, for the lone adatom too."]}, "run_times": ["relaxations with a learned potential, and not DFT, 2 runs (75 atoms): 5 to 12 s each on one shared H100.", "search for a cluster's structures on the learned potential PET-MAD-S v1.6.0 (75 atoms): 363 s on 8 vCPUs (Intel Xeon).", "search for a cluster's structures on the learned potential PET-OMat-S v1.0.0 (75 atoms): 349 s on 8 vCPUs (AMD EPYC).", "r²SCAN+rVV10 points of a first look at a cluster, in the DFT code, 5 runs (75 atoms): 10 to 11 s each on one H100.", "r²SCAN+rVV10 points of a first look at a cluster (first steps chosen on PET-MAD-S v1.6.0, corrected to them), in the DFT code, 2 runs (75 atoms): 18 s each on one H100.", "r²SCAN+rVV10 points of a first look at a cluster (first steps chosen on PET-OMat-S v1.0.0, corrected to them), in the DFT code, 2 runs (75 atoms): 16 s each on one H100.", "r²SCAN+rVV10 points that relax a cluster (first steps chosen on PET-MAD-S v1.6.0, corrected to them), in the DFT code, 2 runs (75 atoms): 17 to 22 s each on one H100.", "r²SCAN+rVV10 points that relax a cluster (first steps chosen on PET-OMat-S v1.0.0, corrected to them), in the DFT code (75 atoms): 18 s on one H100.", "r²SCAN+rVV10 points that relax a cluster, with the search for lower states (first steps chosen on PET-MAD-S v1.6.0, corrected to them), in the DFT code (75 atoms): 98 s on one H100.", "RPBE points that relax a cluster, with the search for lower states (first steps chosen on PET-MAD-S v1.6.0, corrected to them), in the DFT code (75 atoms): 37 s on one H100.", "PBEsol points that relax a cluster, with the search for lower states (first steps chosen on PET-MAD-S v1.6.0, corrected to them), in the DFT code (75 atoms): 39 s on one H100.", "r²SCAN+rVV10 single points of a cluster lifted off its slab, with the search for lower states, in the DFT code (3 atoms): 11 s on one H100."]}